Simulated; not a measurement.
{"series": "Pt clusters on monolayer WSe₂", "what_changes": "the number of atoms", "about": "These values are gathered from the members' own records, and the series may have further members that aren't given here. A pair of members is compared in the methods that have both. The methods disagree on it if two put it in opposite orders, each by more than any stated margin, and it's otherwise too close to tell if one is within that margin. Signs are counted likewise. A percentage is null where the mean size is within the margin. Agreement between methods doesn't show that they're right.", "quantities": [{"quantity": "heaped less flat, for the whole cluster (positive if flat is lower), in eV", "methods_and_checks": ["Slab DFT in our DFT code, on the lowest flat and heaped clusters that a search with learned potentials and DFT found. Each semilocal method relaxed those, and any hybrid's or VASP's values are single points. A positive binding is a gain. One that breaks or much stretches a bond of the slab counts as reacted, and is used only where no other was found, or where most clusters react. A cluster is heaped if an atom sits on top of others, or stands over 1.2 Å above one and clearly further from the slab, so an upright one counts. Any other is called flat, and can be tilted, puckered or even three-dimensional. Either may be a saddle. This method missed our own marks against measurements. In r²SCAN+rVV10, dimers' binding on metals had a median error of 47% (0.09 eV; always guessing the measured median gives 34%), too strong in 6 of 14, with the right sign in 10 of 11 changes over 0.1 eV. Lone atoms' binding, nearly all on metals, had a median error of 26% (0.53 eV; always guessing the measured median gives 15%), too strong in 21 of 26, with the right sign in 48 of 62 changes over 0.1 eV. Whether the flat cluster of six is the lower gave the observed wetting in 50 of 59 pairs, and wrongly said 'wets' in 9 and 'does not wet' in 0, while guessing that metals alone are wetted gets 50. No nitride, silica or passivated face was among these. The search can miss a form's lowest cluster, and the slab, its mesh or a sheet's cell can be too small. A search of twice the effort from another seed, on 25 random pairs whose surface mostly stays intact, ended over 0.1 eV lower for 8 of 129 structures and as much higher for 1 (by at most 1.2 eV, or 11% of that one's binding against free atoms). It found 6 forms that the first hadn't, and missed 3. With a denser mesh (and a metal one layer thicker) or a wider sheet, the binding per atom of 12 clusters of four against free atoms moved by at most 0.09 eV (2%). Heaped less flat moved by at most 0.11 eV (10% of its mean size), but for one case whose new search missed the lowest heap, by 2.0 eV."], "members": [{"member": "2 atoms", "note": "Its flat form's atoms differ in height by 0.9 Å, so that form isn't a level layer. Its own record lists doubts.", "r²SCAN+rVV10": 0.17, "PBEsol": 0.33, "rev-vdW-DF2": 0.2, "HSE06+D3(BJ)": 0.61}, {"member": "3 atoms", "note": "Its own record lists doubts.", "r²SCAN+rVV10": -0.69, "PBEsol": -0.69, "rev-vdW-DF2": -0.75}, {"member": "4 atoms", "note": "Its own record lists doubts.", "r²SCAN+rVV10": -1.59, "PBEsol": -1.46, "rev-vdW-DF2": -1.41, "HSE06+D3(BJ)": -1.53}, {"member": "5 atoms", "note": "Its own record lists doubts.", "r²SCAN+rVV10": -1.4}, {"member": "6 atoms", "note": "Its own record lists doubts.", "r²SCAN+rVV10": -1.34, "PBEsol": -1.18, "rev-vdW-DF2": -1.13, "HSE06+D3(BJ)": -1.2}], "agreement": {"margin": 0.05, "all methods": {"on_each_member's_sign": {"agree": 4, "disagree": 0}, "on_each_pair's_order": {"agree": 6, "disagree": 0}}, "PBEsol against r²SCAN+rVV10": {"on_each_member's_sign": {"agree": 4, "disagree": 0}, "on_each_pair's_order": {"agree": 6, "disagree": 0}, "mean_difference": 0.113, "mean_absolute_difference_as_percent_of_the_mean_size": 11.9, "mean_absolute_difference_in_changes_between_members_as_percent_of_their_mean_size": 8.6}, "rev-vdW-DF2 against r²SCAN+rVV10": {"on_each_member's_sign": {"agree": 4, "disagree": 0}, "on_each_pair's_order": {"agree": 6, "disagree": 0}, "mean_difference": 0.09, "mean_absolute_difference_as_percent_of_the_mean_size": 12.7, "mean_absolute_difference_in_changes_between_members_as_percent_of_their_mean_size": 16.2}, "HSE06+D3(BJ) against r²SCAN+rVV10": {"on_each_member's_sign": {"agree": 3, "disagree": 0}, "on_each_pair's_order": {"agree": 3, "disagree": 0}, "mean_difference": 0.213, "mean_absolute_difference_as_percent_of_the_mean_size": 20.6, "mean_absolute_difference_in_changes_between_members_as_percent_of_their_mean_size": 21.6}}}, {"quantity": "binding of the last atom, against a lone adatom, in eV", "methods_and_checks": ["Slab DFT in our DFT code, on the lowest flat and heaped clusters that a search with learned potentials and DFT found. Each semilocal method relaxed those, and any hybrid's or VASP's values are single points. A positive binding is a gain. One that breaks or much stretches a bond of the slab counts as reacted, and is used only where no other was found, or where most clusters react. A cluster is heaped if an atom sits on top of others, or stands over 1.2 Å above one and clearly further from the slab, so an upright one counts. Any other is called flat, and can be tilted, puckered or even three-dimensional. Either may be a saddle. This method missed our own marks against measurements. In r²SCAN+rVV10, dimers' binding on metals had a median error of 47% (0.09 eV; always guessing the measured median gives 34%), too strong in 6 of 14, with the right sign in 10 of 11 changes over 0.1 eV. Lone atoms' binding, nearly all on metals, had a median error of 26% (0.53 eV; always guessing the measured median gives 15%), too strong in 21 of 26, with the right sign in 48 of 62 changes over 0.1 eV. Whether the flat cluster of six is the lower gave the observed wetting in 50 of 59 pairs, and wrongly said 'wets' in 9 and 'does not wet' in 0, while guessing that metals alone are wetted gets 50. No nitride, silica or passivated face was among these. The search can miss a form's lowest cluster, and the slab, its mesh or a sheet's cell can be too small. A search of twice the effort from another seed, on 25 random pairs whose surface mostly stays intact, ended over 0.1 eV lower for 8 of 129 structures and as much higher for 1 (by at most 1.2 eV, or 11% of that one's binding against free atoms). It found 6 forms that the first hadn't, and missed 3. With a denser mesh (and a metal one layer thicker) or a wider sheet, the binding per atom of 12 clusters of four against free atoms moved by at most 0.09 eV (2%). Heaped less flat moved by at most 0.11 eV (10% of its mean size), but for one case whose new search missed the lowest heap, by 2.0 eV."], "members": [{"member": "2 atoms", "note": "Its flat form's atoms differ in height by 0.9 Å, so that form isn't a level layer. Its own record lists doubts.", "r²SCAN+rVV10": 0.45, "PBEsol": 0.26, "rev-vdW-DF2": 0.46, "HSE06+D3(BJ)": 0.27}, {"member": "3 atoms", "note": "Its own record lists doubts.", "r²SCAN+rVV10": 1.95, "PBEsol": 1.51, "rev-vdW-DF2": 1.84}, {"member": "4 atoms", "note": "Its own record lists doubts.", "r²SCAN+rVV10": 2.12, "PBEsol": 1.93, "rev-vdW-DF2": 1.94}, {"member": "5 atoms", "note": "Its own record lists doubts.", "r²SCAN+rVV10": 1.35, "PBEsol": 1.29, "rev-vdW-DF2": 1.37}, {"member": "6 atoms", "note": "Its own record lists doubts.", "r²SCAN+rVV10": 2.04, "PBEsol": 1.78, "rev-vdW-DF2": 1.87}], "agreement": {"margin": 0.05, "all methods": {"on_each_member's_sign": {"agree": 5, "disagree": 0}, "on_each_pair's_order": {"agree": 9, "disagree": 0, "too_close_to_tell": 1}}, "PBEsol against r²SCAN+rVV10": {"on_each_member's_sign": {"agree": 5, "disagree": 0}, "on_each_pair's_order": {"agree": 10, "disagree": 0}, "mean_difference": -0.228, "mean_absolute_difference_as_percent_of_the_mean_size": 14.4, "mean_absolute_difference_in_changes_between_members_as_percent_of_their_mean_size": 20.6}, "rev-vdW-DF2 against r²SCAN+rVV10": {"on_each_member's_sign": {"agree": 5, "disagree": 0}, "on_each_pair's_order": {"agree": 9, "disagree": 0, "too_close_to_tell": 1}, "mean_difference": -0.086, "mean_absolute_difference_as_percent_of_the_mean_size": 6.2, "mean_absolute_difference_in_changes_between_members_as_percent_of_their_mean_size": 14.4}}}, {"quantity": "energy per atom over the bulk metal, in eV", "methods_and_checks": ["Slab DFT in our DFT code, on the lowest flat and heaped clusters that a search with learned potentials and DFT found. Each semilocal method relaxed those, and any hybrid's or VASP's values are single points. A positive binding is a gain. One that breaks or much stretches a bond of the slab counts as reacted, and is used only where no other was found, or where most clusters react. A cluster is heaped if an atom sits on top of others, or stands over 1.2 Å above one and clearly further from the slab, so an upright one counts. Any other is called flat, and can be tilted, puckered or even three-dimensional. Either may be a saddle. This method missed our own marks against measurements. In r²SCAN+rVV10, dimers' binding on metals had a median error of 47% (0.09 eV; always guessing the measured median gives 34%), too strong in 6 of 14, with the right sign in 10 of 11 changes over 0.1 eV. Lone atoms' binding, nearly all on metals, had a median error of 26% (0.53 eV; always guessing the measured median gives 15%), too strong in 21 of 26, with the right sign in 48 of 62 changes over 0.1 eV. Whether the flat cluster of six is the lower gave the observed wetting in 50 of 59 pairs, and wrongly said 'wets' in 9 and 'does not wet' in 0, while guessing that metals alone are wetted gets 50. No nitride, silica or passivated face was among these. The search can miss a form's lowest cluster, and the slab, its mesh or a sheet's cell can be too small. A search of twice the effort from another seed, on 25 random pairs whose surface mostly stays intact, ended over 0.1 eV lower for 8 of 129 structures and as much higher for 1 (by at most 1.2 eV, or 11% of that one's binding against free atoms). It found 6 forms that the first hadn't, and missed 3. With a denser mesh (and a metal one layer thicker) or a wider sheet, the binding per atom of 12 clusters of four against free atoms moved by at most 0.09 eV (2%). Heaped less flat moved by at most 0.11 eV (10% of its mean size), but for one case whose new search missed the lowest heap, by 2.0 eV."], "members": [{"member": "2 atoms", "note": "Its flat form's atoms differ in height by 0.9 Å, so that form isn't a level layer. Its own record lists doubts.", "r²SCAN+rVV10": 3.21, "PBEsol": 3.11, "rev-vdW-DF2": 3.0}, {"member": "3 atoms", "note": "Its own record lists doubts.", "r²SCAN+rVV10": 2.64, "PBEsol": 2.65, "rev-vdW-DF2": 2.46}, {"member": "4 atoms", "note": "Its own record lists doubts.", "r²SCAN+rVV10": 2.31, "PBEsol": 2.31, "rev-vdW-DF2": 2.17}, {"member": "5 atoms", "note": "Its own record lists doubts.", "r²SCAN+rVV10": 2.26, "PBEsol": 2.24, "rev-vdW-DF2": 2.11}, {"member": "6 atoms", "note": "Its own record lists doubts.", "r²SCAN+rVV10": 2.12, "PBEsol": 2.11, "rev-vdW-DF2": 1.98}], "agreement": {"margin": 0.04, "all methods": {"on_each_member's_sign": {"agree": 5, "disagree": 0}, "on_each_pair's_order": {"agree": 10, "disagree": 0}}, "PBEsol against r²SCAN+rVV10": {"on_each_member's_sign": {"agree": 5, "disagree": 0}, "on_each_pair's_order": {"agree": 10, "disagree": 0}, "mean_difference": -0.024, "mean_absolute_difference_as_percent_of_the_mean_size": 1.1, "mean_absolute_difference_in_changes_between_members_as_percent_of_their_mean_size": 9.4}, "rev-vdW-DF2 against r²SCAN+rVV10": {"on_each_member's_sign": {"agree": 5, "disagree": 0}, "on_each_pair's_order": {"agree": 10, "disagree": 0}, "mean_difference": -0.164, "mean_absolute_difference_as_percent_of_the_mean_size": 6.5, "mean_absolute_difference_in_changes_between_members_as_percent_of_their_mean_size": 7.0}}}]}